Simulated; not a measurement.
{"formula": "MnSAt", "space_group": "Pmmn", "property": "plasma frequency and Fermi velocity", "method": {"name": "r²SCAN+rVV10", "program": "The DFT code and BoltzTraP2 26.3.1", "known_error": "In our tests on 28 metals, its plasma frequencies missed the measured ones by 13% in the median and were mostly too high, most of all in the magnets Fe and FeSn, at 1.7 and 2.6 times the measured."}, "notes": ["BoltzTraP2 interpolated the bands from 320 irreducible k-points. The sums over the Fermi surface are at 300 K, without spin–orbit coupling. The plasma frequency is Drude's, unscreened. All electrons are taken to have one mean free path λ, which isn't calculated. Correlations that make electrons heavier are left out.", "These are the figures of the magnetic order that is given, and can change much with that order.", "The remaining notes are on the crystal's structure and ground state.", "Nearly all the compounds of At from which the hull is built are copies of like elements' compounds, so a missing competing phase is likelier than usual.", "Spin–orbit coupling, left out unless a result names it, is strong in At. In our r²SCAN tests it raised four astatides' formation energies by 0.2 eV per At atom, lowered KAtF₄'s by as much, and narrowed the astatides' gaps by up to 0.9 eV.", "r²SCAN+rVV10 can give a metal moments that are too large, or that the real one lacks, and can choose the wrong order.", "r²SCAN's large moments on Mn made several metals' volumes over 5% too large in our tests."], "caution": "The crystal's structure or ground state is in some doubt; see the notes after the results.", "values": {"plasma_frequency_eV": 2.34, "rms_fermi_velocity_1e5_m_per_s": 3.77, "resistivity_times_mean_free_path_1e-16_ohm_m2": 40.8, "lowest_plasma_frequency_eV": 0.45, "highest_plasma_frequency_eV": 3.09, "resistivity_times_mean_free_path_along_best_axis_1e-16_ohm_m2": 26.7, "resistivity_times_mean_free_path_along_worst_axis_1e-16_ohm_m2": 505}, "structure": {"origin_choice": 2, "cell": {"a": 3.752, "b": 4.837, "c": 8.914}, "sites": [["Mn", "2a", 0.25, 0.25, 0.0974], ["S", "2b", 0.25, 0.75, 0.0753], ["At", "2b", 0.25, 0.75, 0.6577]], "relaxed_in": "r²SCAN+rVV10", "starting_structure": "a guess, made by putting other elements into a structure that a learned potential had relaxed, and scaling its cell"}, "ground_state": {"method": "r²SCAN+rVV10", "program": "dft", "energy_above_hull_meV_per_atom": 76, "magnetic_order": "antiferromagnetic", "kind_of_order_is_decided_in_this_method": false}, "notes_on_the_results": {"notes": ["The plasma frequency is 3.09 eV along b, 2.59 along a and 0.45 along c, with a root mean square of 2.34. On their own k-mesh, these sums have 0.40 states per eV and atom at the Fermi level.", "The resistivity times λ is 26.7 × 10⁻¹⁶ Ω m² along b, 29.3 along a and 505 along c, with a harmonic mean of 40.8.", "The remaining notes are on the crystal's structure and ground state.", "The magnetic order is undecided, since the lowest states are too close to rank with confidence.", "Against the structure on which the magnetic orders were first compared, the lowest one's relaxation shifts atoms by up to 0.07 Å."]}, "run_times": {"this_property": ["r²SCAN+rVV10 single point with band energies, 5 runs (12 atoms, 280 k-points, spin-polarised): from 82 s (bands at 56 k-points) to 2.3 min (bands at 320 k-points) on 16 vCPUs (Intel Xeon), summing to 10 min.", "BoltzTraP2, band interpolation and Boltzmann transport, 3 runs (12 atoms, 12 bands): from 5 s (132 irreducible k-points) to 6 s (56 irreducible k-points) on 4 vCPUs (AMD EPYC), summing to 16 s.", "Together these used 2.7 vCPU-hours."]}}